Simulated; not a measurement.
{"material": "R-3m Th₃N₄(0001) on P4₁2₁2 TeO₂(110)", "family": "junctions of semiconductors and insulators", "design": {"substrate": "TeO2", "film": "Th3N4", "fit": 1}, "method": "One abrupt interface between two stoichiometric slabs in vacuum, at 0 K, with the film strained to the substrate. Indices are on the axes of each space group's standard setting. Each crystal was relaxed beforehand in r²SCAN+rVV10 in VASP. The learned potential PET-MAD ranked its faces and endings, and with D3 chose the arrangement, and but for magnetic metals and some other magnets set the film's thinning and inner displacements and each slab's far face, which DFT holds as they are. r²SCAN+rVV10 in our DFT code (PAW, 480 eV, dipole correction) relaxed up to 6 Å on each side of the interface, and the same atoms of each slab alone, for up to three pairs of endings. The values are those of the pair with the highest work of separation less the cost of its two cuts, which is the potential's less what the bare slabs gain in DFT. Band edges are those of the unstrained bulk crystals in HSE06, plus any spin–orbit shift from r²SCAN in VASP, lined up by the atoms' potentials in each slab's middle, and followed to the interface along any field there.", "check_against_measurements": {"summary": "The valence offsets were compared with published measurements on 103 pairs, whatever face was measured, and the conduction offsets on 40, many of them derived from measured gaps. They were 0.91 and 0.93 eV off (root mean square). Half of the valence offsets were within 0.38 eV, but 19 missed by over 1 eV, and the worst by 3.9 eV. Sorted afterwards, those with a face that is said to be made neutral by a partly filled plane, or with a warning of a field, did no better than predicting no change, and those with a gap of over 6 eV were about 1.2 eV off. The work and the dipole are unchecked. About a fifth of the library was added after this comparison: most of its magnets, ordered alloys and semimetals, every crystal of over 24 atoms, and those with Pr, Nd or a noble gas.", "properties": {"valence offset": {"bar": "missed, with a mean error in a change of 0.92 eV, against a bar of 0.35 and 1.76 for predicting no change", "least_change_taken_as_resolved": "0.95 eV"}, "conduction offset": {"bar": "missed, with a mean error in a change of 0.70 eV, against a bar of 0.35 and 1.42 for predicting no change", "least_change_taken_as_resolved": "0.95 eV"}}}, "known_limit": "Our DFT code often warns that a k-mesh, which is shifted off Γ, lacks the crystal's symmetry. For 107 bulk crystals with that warning, the HSE06 gaps were within 0.1 eV of VASP's. Its effect on the slabs is untested.", "warnings": ["Nothing tests how far the two crystals would react in time, or whether this interface could be grown. Other faces, endings or oxygen contents can give very different values."], "caution": "Some of these results are doubtful; see the notes after them.", "substrate": {"formula": "TeO2", "space_group": "P4_12_12", "lattice_lengths_A": [4.776, 4.776, 7.6], "face": "(110)", "cells_in_the_ending": 1, "outer_planes_before_relaxing": "O, Te₂ at 0.5 Å, O at 0.8 Å, O₂ at 1.7 Å (the cut goes through a plane of TeO₂, and leaves it partly filled, with O)", "on_the_relaxed_bare_face": "each element's outermost atom lies at a depth of 0.0 Å for O and 0.8 Å for Te", "hse06_gap_eV": 4.13, "r2scan_rvv10_gap_without_spin_orbit_coupling_eV": 3.46, "spin_orbit_coupling_included": true, "bare_ionisation_energy_eV": 6.51, "bare_electron_affinity_eV": 2.38}, "film": {"formula": "Th3N4", "space_group": "R-3m", "lattice_lengths_A": [3.872, 3.872, 27.299], "face": "(0001)", "cells_in_the_ending": 1, "outer_planes_before_relaxing": "N, Th at 0.6 Å, N at 2.4 Å", "on_the_relaxed_bare_face": "each element's outermost atom lies at a depth of 0.0 Å for N and 0.5 Å for Th", "note": "The lattice lengths are the unstrained crystal's, and the bare levels the strained film's.", "hse06_gap_eV": 2.23, "r2scan_rvv10_gap_without_spin_orbit_coupling_eV": 1.74, "spin_orbit_coupling_included": true, "bare_ionisation_energy_eV": 4.85, "bare_electron_affinity_eV": 2.62}, "fit": "4 cells of Th₃N₄(0001) on 1 of TeO₂(110), with [10-10] along [1-10], in 51.3 Å² and 128 atoms; the film is strained by +0.7% and −1.9% in the plane and +0.6% along its normal", "values": {"valence_offset_eV": 1.8, "conduction_offset_eV": -0.09, "work_of_separation_J_per_m2": 1.31, "shortest_distance_across_A": 1.95, "interface_dipole_eV": 0.15, "alignment": "between types I and II, as the two conduction edges are nearly level"}, "standard_errors": {}, "definitions": {"valence_offset_eV": "The film's valence edge less the substrate's.", "conduction_offset_eV": "The film's conduction edge less the substrate's.", "work_of_separation_J_per_m2": "The energy to part the interface into two relaxed slabs, with the film still strained.", "shortest_distance_across_A": "The shortest distance between an atom of the substrate and one of the film.", "interface_dipole_eV": "How far joining raises the film's levels against the substrate's, from where a common vacuum level puts them."}, "search": ["the learned potential PET-MAD, with D3's dispersion, relaxed 32 placings of 2 pairs of endings, and has a work of separation of 0.95 J/m² for this one", "TeO₂ ends, before relaxing and in one cell of its face, in O, Te₂ at 0.5 Å, O at 0.8 Å, O₂ at 1.7 Å (the cut goes through a plane of TeO₂, and leaves it partly filled, with O)", "Th₃N₄ ends, before relaxing and in one cell of its face, in N, Th at 0.6 Å, N at 2.4 Å"], "other_endings": ["in the same DFT with TeO₂ ending in Te₂, O₂ at 0.4 Å, O₂ at 1.3 Å, O₂ at 2.0 Å (the cut goes through a plane of Te₄, and leaves it partly filled, with Te₂), which ranks 0.24 J/m² behind: valence offset +1.99 eV, conduction offset +0.10 eV, dipole +0.78 eV and work of separation 1.00 J/m², with a bare ionisation energy of 6.07 eV for TeO₂ and N–Te nearest across (its joined cell's furthest atom, of O, moved 2.65 Å; less sure, for a rearranged joined cell and the start of a reaction or of mixing)"], "bonding": "shortest distance across 1.95 Å (N–Te, the film's atom first); contacts within 1.17 times their covalent radii and 0.7 Å of both atoms' shortest: N–Te 3.9 per nm² at 1.95–2.11 Å, Th–O 9.7 per nm² at 2.38–3.07 Å", "structure": {"cell_A": [[6.754, 0.0, 0.0], [0.0, 7.6, 0.0], [0.0, 0.0, 53.76]], "symbols": "O Te Te O O O O O O O Te Te Te Te O O O O O O O O Te Te Te Te O O O O O O O O Te Te Te Te O O O O O O O O Te Te Te Te O O O O O O O O Te Te Te Te O O O O O O O Te Te O N Th N Th N Th N N Th N Th N Th N N Th N Th N Th N N Th N Th N Th N N Th N Th N Th N N Th N Th N Th N N Th N Th N Th N N Th N Th N Th N", "substrate_atoms": 72, "positions_from_the_learned_potential_A": [[5.14, 2.94, 7.13], [3.64, 2.23, 7.83], [6.25, 7.58, 7.94], [4.35, 0.4, 8.13], [0.32, 1.21, 9.05], [6.2, 6.06, 9.0], [2.92, 5.31, 9.84], [3.8, 2.48, 9.74], [1.27, 3.25, 10.61], [5.36, 4.21, 10.86], [3.27, 3.94, 10.99], [0.09, 1.89, 11.13], [6.54, 5.65, 11.08], [3.31, 7.56, 11.26], [5.35, 7.08, 11.49], [1.26, 0.44, 11.56], [3.74, 1.36, 12.48], [2.92, 6.15, 12.47], [6.38, 5.25, 13.18], [0.41, 2.4, 13.14], [4.71, 3.31, 14.1], [2.04, 4.29, 14.1], [0.0, 3.8, 14.35], [3.53, 1.9, 14.51], [3.22, 5.7, 14.51], [0.0, 0.0, 14.66], [2.04, 7.11, 14.91], [4.71, 0.49, 14.91], [0.41, 1.41, 15.84], [6.35, 6.19, 15.84], [2.97, 5.21, 16.55], [3.78, 2.39, 16.55], [1.34, 3.31, 17.48], [5.42, 4.29, 17.48], [3.38, 3.8, 17.73], [0.15, 1.9, 17.88], [6.6, 5.7, 17.88], [3.38, 0.0, 18.04], [5.42, 7.11, 18.29], [1.34, 0.49, 18.29], [3.78, 1.41, 19.22], [2.97, 6.19, 19.22], [6.35, 5.21, 19.92], [0.41, 2.39, 19.92], [4.71, 3.31, 20.85], [2.04, 4.29, 20.85], [0.0, 3.8, 21.11], [3.53, 1.9, 21.26], [3.22, 5.7, 21.26], [0.0, 0.0, 21.41], [2.04, 7.11, 21.67], [4.71, 0.49, 21.67], [0.34, 1.45, 22.55], [6.34, 6.23, 22.74], [3.15, 5.26, 23.31], [4.02, 2.44, 23.3], [1.49, 3.3, 23.76], [5.52, 4.36, 24.61], [3.39, 3.78, 24.47], [0.3, 2.06, 24.6], [6.7, 5.83, 24.65], [3.46, 0.13, 24.94], [5.56, 7.13, 25.34], [1.39, 0.53, 24.89], [3.79, 1.52, 26.09], [2.91, 6.31, 26.17], [0.48, 5.12, 27.91], [0.98, 3.09, 26.23], [3.27, 4.31, 28.13], [1.39, 3.48, 28.07], [4.01, 6.16, 27.92], [2.58, 6.98, 28.92], [2.82, 2.24, 46.63], [3.99, 0.34, 46.04], [4.94, 2.25, 44.21], [2.72, 2.23, 43.0], [3.81, 0.35, 41.8], [4.9, 2.25, 39.95], [2.68, 2.25, 39.36], [4.92, 2.25, 37.49], [2.71, 2.25, 36.9], [3.79, 0.35, 35.04], [1.56, 0.35, 33.64], [2.77, 2.39, 32.76], [3.75, 0.35, 30.89], [1.37, 0.43, 31.22], [2.82, 6.04, 46.63], [3.99, 4.14, 46.04], [4.94, 6.05, 44.21], [2.72, 6.03, 43.0], [3.81, 4.15, 41.8], [4.9, 6.05, 39.95], [2.68, 6.05, 39.36], [4.92, 6.05, 37.49], [2.71, 6.05, 36.9], [3.79, 4.15, 35.04], [1.65, 4.16, 33.86], [2.9, 5.93, 32.68], [3.78, 4.11, 30.86], [1.46, 4.15, 30.4], [6.19, 4.14, 46.63], [0.61, 2.24, 46.04], [1.56, 4.15, 44.21], [6.1, 4.13, 43.0], [0.44, 2.25, 41.8], [1.52, 4.15, 39.95], [6.06, 4.15, 39.36], [1.55, 4.15, 37.49], [6.08, 4.15, 36.9], [0.42, 2.25, 35.04], [4.86, 2.25, 33.99], [5.75, 3.96, 32.52], [0.11, 2.34, 31.03], [4.81, 2.19, 30.12], [6.19, 0.34, 46.63], [0.61, 6.04, 46.04], [1.56, 0.35, 44.21], [6.1, 0.33, 43.0], [0.44, 6.05, 41.8], [1.52, 0.35, 39.95], [6.06, 0.35, 39.36], [1.55, 0.35, 37.49], [6.08, 0.35, 36.9], [0.42, 6.05, 35.04], [4.93, 6.07, 33.83], [5.58, 0.45, 32.57], [0.53, 6.18, 30.03], [4.9, 6.02, 29.94]], "relaxed_positions_A": [[5.14, 2.94, 7.13], [3.64, 2.23, 7.83], [6.25, 7.58, 7.94], [4.35, 0.4, 8.13], [0.32, 1.21, 9.05], [6.2, 6.06, 9.0], [2.92, 5.31, 9.84], [3.8, 2.48, 9.74], [1.27, 3.25, 10.61], [5.36, 4.21, 10.86], [3.27, 3.94, 10.99], [0.09, 1.89, 11.13], [6.54, 5.65, 11.08], [3.31, 7.56, 11.26], [5.35, 7.08, 11.49], [1.26, 0.44, 11.56], [3.74, 1.36, 12.48], [2.92, 6.15, 12.47], [6.38, 5.25, 13.18], [0.41, 2.4, 13.14], [4.71, 3.31, 14.1], [2.04, 4.29, 14.1], [0.0, 3.8, 14.35], [3.53, 1.9, 14.51], [3.22, 5.7, 14.51], [0.0, 0.0, 14.66], [2.04, 7.11, 14.91], [4.71, 0.49, 14.91], [0.41, 1.41, 15.84], [6.35, 6.19, 15.84], [2.97, 5.21, 16.55], [3.78, 2.39, 16.55], [1.34, 3.31, 17.48], [5.42, 4.29, 17.48], [3.38, 3.8, 17.73], [0.15, 1.9, 17.88], [6.6, 5.7, 17.88], [3.38, 0.0, 18.04], [5.42, 7.11, 18.29], [1.34, 0.49, 18.29], [3.78, 1.41, 19.22], [2.97, 6.19, 19.22], [6.35, 5.21, 19.92], [0.41, 2.39, 19.92], [4.71, 3.31, 20.85], [2.04, 4.29, 20.85], [0.0, 3.8, 21.11], [3.53, 1.9, 21.26], [3.22, 5.7, 21.26], [0.0, 0.0, 21.41], [2.04, 7.11, 21.67], [4.71, 0.49, 21.67], [0.36, 1.37, 22.61], [6.37, 6.13, 22.63], [2.95, 5.17, 23.27], [3.85, 2.44, 23.27], [1.31, 3.23, 24.34], [5.43, 4.35, 24.48], [3.39, 3.79, 24.5], [0.03, 1.92, 24.84], [6.59, 5.85, 24.56], [3.2, 0.12, 24.79], [5.37, 7.16, 25.01], [1.16, 0.41, 25.08], [3.59, 1.47, 25.97], [2.94, 6.22, 25.95], [0.14, 5.31, 27.48], [0.2, 2.43, 26.82], [4.02, 4.43, 27.79], [1.41, 3.9, 27.28], [4.27, 6.28, 27.67], [2.62, 6.61, 28.69], [2.66, 2.25, 46.11], [3.83, 0.35, 45.52], [4.78, 2.26, 43.69], [2.57, 2.24, 42.48], [3.66, 0.36, 41.28], [4.74, 2.26, 39.43], [2.52, 2.26, 38.84], [4.77, 2.26, 36.96], [2.55, 2.26, 36.38], [3.64, 0.36, 34.52], [1.27, 0.4, 33.24], [2.53, 2.32, 32.23], [3.56, 0.32, 30.5], [1.23, 0.27, 30.71], [2.66, 6.05, 46.11], [3.83, 4.15, 45.52], [4.78, 6.06, 43.69], [2.57, 6.04, 42.48], [3.66, 4.16, 41.28], [4.74, 6.06, 39.43], [2.52, 6.06, 38.84], [4.77, 6.06, 36.96], [2.55, 6.06, 36.38], [3.64, 4.16, 34.52], [1.47, 4.16, 33.28], [2.84, 5.74, 31.92], [3.79, 4.17, 30.15], [1.56, 3.64, 29.2], [6.04, 4.15, 46.11], [0.46, 2.25, 45.52], [1.41, 4.16, 43.69], [5.94, 4.14, 42.48], [0.28, 2.26, 41.28], [1.37, 4.16, 39.43], [5.9, 4.16, 38.84], [1.39, 4.16, 36.96], [5.93, 4.16, 36.38], [0.26, 2.26, 34.52], [4.69, 2.22, 33.4], [6.21, 4.19, 31.73], [0.11, 2.19, 30.41], [4.7, 2.16, 29.9], [6.04, 0.35, 46.11], [0.46, 6.05, 45.52], [1.41, 0.36, 43.69], [5.94, 0.34, 42.48], [0.28, 6.06, 41.28], [1.37, 0.36, 39.43], [5.9, 0.36, 38.84], [1.39, 0.36, 36.96], [5.93, 0.36, 36.38], [0.26, 6.06, 34.52], [4.8, 6.07, 33.33], [5.67, 0.43, 32.33], [0.51, 5.91, 29.88], [5.05, 6.25, 29.62]], "largest_force_eV_per_A": 0.031}, "notes_on_the_results": {"warnings": ["TeO₂'s bare levels, and so the dipole, are those of its partly filled plane, and may be far from a real surface's. So may the line-up, where the crystals hardly bond.", "The joined cell has rearranged, moving an atom of O in TeO₂ by 2.0 Å, and another search could end elsewhere.", "The crystals have begun to react or mix, and the values include that. These atoms have lost at least half of their shortest bonds to their own crystal, and are bonded to the other: 2 O of TeO₂ (from Te to Th)."]}, "run_times": ["structure search with the learned potential PET-MAD and D3 (128 atoms): 481 s on 16 vCPUs (AMD EPYC).", "r²SCAN+rVV10 potentials and edges of a bulk crystal in our DFT code, 2 runs (7 to 12 atoms): 5 to 6 s each on 16 vCPUs (AMD EPYC).", "HSE06 band edges of a bulk crystal in our DFT code, 2 runs (7 to 12 atoms): 7 to 10 s each on 16 vCPUs (AMD EPYC).", "r²SCAN+rVV10 relaxation of a slab in our DFT code, 9 runs (56 to 128 atoms): 83 to 2,077 s each on 16 vCPUs (AMD EPYC, Intel Xeon).", "r²SCAN+rVV10 single point of a slab in our DFT code, 5 runs (56 to 128 atoms): 33 to 226 s each on 16 vCPUs (AMD EPYC, Intel Xeon)."]}